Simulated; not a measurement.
{"property": "local vibrational modes of a defect", "host": "In₀.₅Ga₀.₅As, with In and Ga in alternate (001) planes (the real alloy is mostly random)", "formula": "InGaAs2", "defect": "C on a site of As paired with C on a site of As", "symbol": "C_As–C_As", "charge": "+2", "space_group_of_the_host": "P-4m2", "series": ["Local modes of C on a site of As paired with another defect, in In₀.₅Ga₀.₅As, with In and Ga in alternate (001) planes (the real alloy is mostly random)", "Local modes of C_As–C_As in In₀.₅Ga₀.₅As, with In and Ga in alternate (001) planes (the real alloy is mostly random), by charge", "Local modes of C_As–C_As(+2) across hosts"], "method": "Every value is calculated by DFT, and not measured, in the plane-wave PAW program VASP 6.6.1, and is in the meta-GGA r²SCAN unless it's under another method's name. The cell has 64 sites, on the lattice of r²SCAN in our DFT code, with a shifted 2×2×2 k-mesh, a cutoff of 500 eV and the PAW files As_GW, C_GW_new, Ga_d_GW and In_d. Its charge has a uniform background, and its forces no correction for that. Each run began with a rough one in PBEsol, from neutral atoms, whose mismatch in charge can set off a BRMIX warning there. The form and spin that it starts from were the lowest at this charge in HSE06, in a search of many sites, shapes and spins in our DFT code, on an earlier build, in which this charge is stable for some Fermi levels. That leaves out states whose carrier spreads into the host's bands. Such a search misses a lower form in about 4% of cases. r²SCAN relaxed that start, and moved each light atom (C#2 and C#1) by ±0.02 Å along three axes. The other force constants began as the perfect supercell's in r²SCAN, with guessed springs for new bonds. Those that a local mode needs were then calculated, by further moves along it, until at least 95% of it lay along calculated moves. That analysis is by our own code. To compare methods, r²SCAN, the screened hybrid HSE06 and the GGAs PBEsol and RPBE were each set to relax the defect in a cell of 64 sites with one k-point, and to move it there along the highest of those modes, up to three (only the highest of a degenerate set), allowing for a small change in their shape. All keep that one lattice. Each method's own would change its values. There is no dispersion term, spin–orbit coupling, temperature or zero-point expansion of the lattice.", "lab_check": "For modes of heavier atoms, r²SCAN passed a check against 45 measured lines in semiconductors, with none in an oxide. It found no mode for one. Its harmonic values of the rest were 2.0% off on average and 9% at worst, and its changes between defects in one host were 8% off, with the right sign in 269 of the 270 that were over 3%. HSE06 was about 2% off, and PBEsol and RPBE 3 to 4% too low. Over both H and heavier atoms, 45 isotope shifts were 4.6% off. Most of the measured lines were read in abstracts, reviews and tables, and no mode in a gap of the host's bands was among them.", "known_error": "No larger cell was tried in this host. In silicon, a cell of this size with this k-mesh mostly gave wavenumbers up to 3% lower than one of 216 sites, and another structure for H beside Pt or Ag. Harder PAW files at 950 eV changed 115 defects' modes by 0.5% on average and 7% at most. Moving every atom changed three defects' by at most 0.2%. A mode near a band's edge can count as local in one cell and not in another, and one can be missed if it's weakly localised, above all in a gap, or if it lies mostly on a displaced neighbour. Under 1,000 cm⁻¹ HSE06's values, which come from its forces, are now and then rough. ", "definitions": "A local mode here lies outside the perfect crystal's phonon bands (over 1% above their top, or in a gap and 2.5% clear of them), and has at least 30% of its kinetic energy on the light atoms and their neighbours. The defect's other atoms may have modes of their own, which are given apart, and only where they were calculated and lie over 2% above the bands. The point group is that of the atoms within about 3 Å of the defect, to 0.05 Å. Modes that it makes degenerate are given as one, at their mean, since the cell's shape and its k-points can split them, and can lower the point group too. Wavenumbers are harmonic unless they're called anharmonic, and are for each element's commonest isotope. Whether a mode shows in infrared absorption or Raman scattering isn't calculated. A light atom's force constants and own wavenumbers are with every other atom held, along its three principal axes, and aren't lines of a spectrum. Its quartiles are those of the wavenumbers among which its kinetic energy along that axis is shared once all atoms move. Inside the host's bands these are rough, since they rest mostly on the perfect crystal's force constants, and are no sharp lines. A small v is a vacancy.", "notes": ["The perfect host's force constants were partly calculated with the PAW file In_d_GW in place of In_d."], "structure_in_r²SCAN": {"shape": "One C lies 0.63 Å from a 4-fold site of As, with 1 C at 1.26 Å, 1 Ga at 2.08 Å and 2 In at 2.63 to 2.64 Å. One C lies 0.64 Å from a 4-fold site of As, with 1 C at 1.26 Å and 1 Ga at 2.01 Å. A 4-fold site of As is empty, 4.05 Å from the C and 4.83 Å from the C. Those two atoms are 1.26 Å apart. Of the host's other atoms, these have drawn together: In–In from 4.15 to 3.09 Å.", "point_group": "C1", "atoms_Å": {"C#1": "0.000 0.000 0.000", "C#2": "-1.231 0.074 0.232", "Ga#3": "-2.895 0.026 1.366", "Ga#4": "1.620 0.052 1.307", "In#5": "0.051 -2.034 -1.686", "As#6": "3.560 -4.145 -5.904", "Ga#7": "1.450 -4.618 -4.834", "As#8": "1.436 -6.316 -3.128"}, "largest_force_left_eV/Å": 0.007}, "electrons_in_r²SCAN": {"net_spin_μB": 0, "least_gap_within_one_spin_at_the_k_point_eV": 1.08, "energies_of_other_net_spins_above_it_unrelaxed_with_64_sites_and_one_k_point_eV": {"2 μB": 1.36}}, "top_of_the_host's_phonon_bands_in_r²SCAN": "267 cm⁻¹, from the force constants of a perfect cell of 216 sites. Those lack the long-range field of the longest longitudinal optical waves, which may lie higher, or in a gap. Without that field a gap among the optical bands can also close, and a mode in it then isn't listed.", "local_modes": [{"r²SCAN_wavenumber_cm⁻¹": 1894, "degeneracy": 1, "lies": "609% above the host's phonon bands", "motion": "It mainly stretches C#1–C#2.", "shares_of_its_kinetic_energy": {"C#2": 0.52, "C#1": 0.48}, "moves_for_a_longest_of_1": {"C#1": "0.95 -0.05 -0.15", "C#2": "-0.98 0.05 0.20"}, "changes_of_bonds_with_those_moves": {"C#1–C#2": 1.96, "C#2–Ga#3": -0.93, "C#1–Ga#4": -0.65}, "direction_of_C#2's_move": "78° from the c axis", "isotopes_in_r²SCAN": [{"change": "¹³C in place of ¹²C at C#2 and C#1", "wavenumber_cm⁻¹": 1820, "shift_cm⁻¹": -74.5}], "by_method_with_64_sites_and_one_k_point_cm⁻¹": {"r²SCAN": 1899, "HSE06": 1947, "PBEsol": 1835, "RPBE": 1837}, "methods'_range_as_%_of_their_mean": 5.9}, {"r²SCAN_wavenumber_cm⁻¹": 430, "degeneracy": 1, "lies": "61% above the host's phonon bands", "shares_of_its_kinetic_energy": {"C#1": 0.44, "C#2": 0.41, "Ga#3": 0.11, "Ga#4": 0.04}, "moves_for_a_longest_of_1": {"C#1": "0.99 0.05 0.15", "C#2": "0.82 -0.05 -0.50", "Ga#3": "-0.18 0.00 0.10", "Ga#4": "-0.11 -0.01 -0.05"}, "changes_of_bonds_with_those_moves": {"C#2–Ga#3": 1.16, "C#1–Ga#4": -0.98}, "direction_of_C#1's_move": "81° from the c axis", "isotopes_in_r²SCAN": [{"change": "¹³C in place of ¹²C at C#2 and C#1", "wavenumber_cm⁻¹": 415, "shift_cm⁻¹": -14.4}], "by_method_with_64_sites_and_one_k_point_cm⁻¹": {"r²SCAN": 427, "HSE06": 427, "PBEsol": 421, "RPBE": 407}, "methods'_range_as_%_of_their_mean": 4.9}, {"r²SCAN_wavenumber_cm⁻¹": 304, "degeneracy": 1, "lies": "14% above the host's phonon bands", "shares_of_its_kinetic_energy": {"C#1": 0.41, "C#2": 0.3, "Ga#4": 0.13, "Ga#3": 0.09}, "moves_for_a_longest_of_1": {"C#1": "-0.16 0.08 -0.98", "C#2": "-0.19 0.17 -0.81", "Ga#3": "-0.17 -0.02 0.10", "Ga#4": "0.21 0.00 0.11"}, "changes_of_bonds_with_those_moves": {"C#2–Ga#3": 0.5, "C#1–Ga#4": 0.97}, "direction_of_C#1's_move": "10° from the c axis", "isotopes_in_r²SCAN": [{"change": "¹³C in place of ¹²C at C#2 and C#1", "wavenumber_cm⁻¹": 296, "shift_cm⁻¹": -8.2}], "by_method_with_64_sites_and_one_k_point_cm⁻¹": {"r²SCAN": 299, "HSE06": 308, "PBEsol": 300, "RPBE": 298}, "methods'_range_as_%_of_their_mean": 3.1}, {"r²SCAN_wavenumber_cm⁻¹": 281, "degeneracy": 1, "lies": "5% above the host's phonon bands, but so near them that the longest longitudinal optical waves, which the cell lacks, may reach it", "shares_of_its_kinetic_energy": {"C#2": 0.3, "Ga#3": 0.15, "Ga#7": 0.13, "As#8": 0.07, "As#6": 0.06, "C#1": 0.06}, "moves_for_a_longest_of_1": {"C#1": "0.10 -0.16 -0.39", "C#2": "0.32 0.68 0.65", "Ga#3": "-0.19 -0.11 -0.19", "Ga#4": "0.07 0.00 -0.04", "As#6": "0.15 0.07 -0.08", "Ga#7": "-0.15 -0.15 0.18", "As#8": "0.01 0.10 -0.15"}, "changes_of_bonds_with_those_moves": {"C#1–Ga#4": 0.21}, "direction_of_C#2's_move": "49° from the c axis", "isotopes_in_r²SCAN": [{"change": "¹³C in place of ¹²C at C#2 and C#1", "wavenumber_cm⁻¹": 278, "shift_cm⁻¹": -2.4}]}], "modes_above_the_bands_on_the_defect's_other_atoms": [{"r²SCAN_wavenumber_cm⁻¹": 275, "atom_with_the_largest_share": "Ga (29%), 5.0 Å from the nearest light atom, with As at 2.41 Å, As at 2.42 Å and As at 2.42 Å"}], "light_atoms_in_r²SCAN": [{"atom": "C#2", "neighbours_Å": {"C#1": 1.255, "Ga#3": 2.014}, "angle_between_them_°": 156, "principal_axes": [{"axis": "-0.98 0.05 0.21", "force_constant_eV/Å²": 85.2, "own_wavenumber_cm⁻¹": 1389, "quartiles_cm⁻¹": [430, 1890, 1890]}, {"axis": "0.21 0.37 0.90", "force_constant_eV/Å²": 3.23, "own_wavenumber_cm⁻¹": 271, "quartiles_cm⁻¹": [240, 280, 280]}, {"axis": "0.03 -0.93 0.38", "force_constant_eV/Å²": 2.43, "own_wavenumber_cm⁻¹": 235, "quartiles_cm⁻¹": [200, 230, 260]}]}, {"atom": "C#1", "neighbours_Å": {"C#2": 1.255, "Ga#4": 2.082}, "angle_between_them_°": 130, "principal_axes": [{"axis": "-0.99 0.05 0.14", "force_constant_eV/Å²": 79.8, "own_wavenumber_cm⁻¹": 1344, "quartiles_cm⁻¹": [430, 430, 1890]}, {"axis": "0.14 0.02 0.99", "force_constant_eV/Å²": 3.0, "own_wavenumber_cm⁻¹": 261, "quartiles_cm⁻¹": [200, 270, 300]}, {"axis": "-0.04 -1.00 0.03", "force_constant_eV/Å²": 1.87, "own_wavenumber_cm⁻¹": 206, "quartiles_cm⁻¹": [190, 200, 230]}]}], "bonds_by_method_with_64_sites_and_one_k_point_Å": {"C#1–C#2": {"r²SCAN": 1.255, "HSE06": 1.25, "PBEsol": 1.266, "RPBE": 1.267}}, "host_crystal": {"primitive_cell_Å": ["4.1530 0.0000 0.0000", "0.0000 4.1530 0.0000", "0.0000 0.0000 5.9224"], "supercell_matrices": {"64 sites": [[2, -2, 0], [2, 2, 0], [0, 0, 2]]}}, "run_times": ["r²SCAN relaxation, force constants and local modes, in VASP, in the small cell, on a 2×2×2 k-mesh (64 atoms): 7,789 s on 32 vCPUs (AMD EPYC).", "r²SCAN relaxation and displacements, in VASP, in the small cell (64 atoms): 1,375 s on 16 vCPUs (AMD EPYC).", "HSE06 relaxation and displacements, in VASP, in the small cell (64 atoms): 4,120 s on 32 vCPUs (Intel Xeon).", "PBEsol relaxation and displacements, in VASP, in the small cell (64 atoms): 1,081 s on 16 vCPUs (AMD EPYC).", "RPBE relaxation and displacements, in VASP, in the small cell (64 atoms): 958 s on 16 vCPUs (AMD EPYC).", "r²SCAN single point at another spin, in VASP, in the small cell (64 atoms): 175 s on 32 vCPUs (AMD EPYC)."]}